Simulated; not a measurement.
{"series": "Pairs of a vacancy of O with a defect on a site of O in β-Ga2O3, at the charge 0", "what_changes": "the partner", "about": "These values are gathered from the members' own records, and the series may have further members that aren't given here. A pair of members is compared in the methods that have both. The methods disagree on it if two put it in opposite orders, each by more than any stated margin, and it's otherwise too close to tell if one is within that margin. Signs are counted likewise. A percentage is null where the mean size is within the margin. Agreement between methods doesn't show that they're right.", "quantities": [{"quantity": "the relaxation volume, in Å³", "methods_and_checks": ["Plane-wave PAW DFT, from supercells' stresses, with each method on its own lattice. Against measurements, and as a share of their mean size, HSE06 missed the volumes of 12 dopants in Si, Ge, GaAs and diamond by 20% on average, the pressure shifts of 16 levels in Si, Ge, GaAs and InP by 19%, and the traceless dipoles of 6 defects in Si and diamond by 26%, with every clear sign right. Most of those levels' shifts are largely the band's own. No other host was checked, and so no oxide or nitride."], "members": [{"member": "C on a site of O", "HSE06": 10.4, "DD-r²SCAN": 9.9, "r²SCAN": 10.0}, {"member": "S on a site of O", "HSE06": 6.9, "DD-r²SCAN": 6.8, "r²SCAN": 6.9}, {"member": "a vacancy of O", "HSE06": -4.9, "DD-r²SCAN": -5.2, "r²SCAN": -5.3}], "agreement": {"margin": 0.7, "all methods": {"on_each_member's_sign": {"agree": 3, "disagree": 0}, "on_each_pair's_order": {"agree": 3, "disagree": 0}}, "DD-r²SCAN against HSE06": {"on_each_member's_sign": {"agree": 3, "disagree": 0}, "on_each_pair's_order": {"agree": 3, "disagree": 0}, "mean_difference": -0.3, "mean_absolute_difference_as_percent_of_the_mean_size": 4.1, "mean_absolute_difference_in_changes_between_members_as_percent_of_their_mean_size": 2.6}, "r²SCAN against HSE06": {"on_each_member's_sign": {"agree": 3, "disagree": 0}, "on_each_pair's_order": {"agree": 3, "disagree": 0}, "mean_difference": -0.267, "mean_absolute_difference_as_percent_of_the_mean_size": 3.6, "mean_absolute_difference_in_changes_between_members_as_percent_of_their_mean_size": 2.6}}}]}